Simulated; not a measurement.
{"series": "Al clusters on Mo(110)", "what_changes": "the number of atoms", "about": "These values are gathered from the members' own records, and the series may have further members that aren't given here. A pair of members is compared in the methods that have both. The methods disagree on it if two put it in opposite orders, each by more than any stated margin, and it's otherwise too close to tell if one is within that margin. Signs are counted likewise. A percentage is null where the mean size is within the margin. Agreement between methods doesn't show that they're right.", "quantities": [{"quantity": "binding of the last atom, against a lone adatom, in eV", "methods_and_checks": ["Slab DFT in our DFT code, on the lowest flat and heaped clusters that a search with learned potentials and DFT found. Each semilocal method relaxed those, and any hybrid's or VASP's values are single points. A positive binding is a gain. One that breaks or much stretches a bond of the slab counts as reacted, and is used only where no other was found, or where most clusters react. A cluster is heaped if an atom sits on top of others, or stands over 1.2 Å above one and clearly further from the slab, so an upright one counts. Any other is called flat, and can be tilted, puckered or even three-dimensional. Either may be a saddle. This method missed our own marks against measurements. In r²SCAN+rVV10, dimers' binding on metals had a median error of 47% (0.09 eV; always guessing the measured median gives 34%), too strong in 6 of 14, with the right sign in 10 of 11 changes over 0.1 eV. Lone atoms' binding, nearly all on metals, had a median error of 26% (0.53 eV; always guessing the measured median gives 15%), too strong in 21 of 26, with the right sign in 48 of 62 changes over 0.1 eV. Whether the flat cluster of six is the lower gave the observed wetting in 50 of 59 pairs, and wrongly said 'wets' in 9 and 'does not wet' in 0, while guessing that metals alone are wetted gets 50. No nitride, silica or passivated face was among these. The search can miss a form's lowest cluster, and the slab, its mesh or a sheet's cell can be too small. A search of twice the effort from another seed, on 25 random pairs whose surface mostly stays intact, ended over 0.1 eV lower for 8 of 129 structures and as much higher for 1 (by at most 1.2 eV, or 11% of that one's binding against free atoms). It found 6 forms that the first hadn't, and missed 3. With a denser mesh (and a metal one layer thicker) or a wider sheet, the binding per atom of 12 clusters of four against free atoms moved by at most 0.09 eV (2%). Heaped less flat moved by at most 0.11 eV (10% of its mean size), but for one case whose new search missed the lowest heap, by 2.0 eV."], "members": [{"member": "2 atoms", "r²SCAN+rVV10": 0.36, "RPBE": 0.32, "PBEsol": 0.35}, {"member": "3 atoms", "r²SCAN+rVV10": 0.36, "RPBE": 0.33, "PBEsol": 0.37}, {"member": "4 atoms", "r²SCAN+rVV10": 0.54, "RPBE": 0.47, "PBEsol": 0.52}, {"member": "5 atoms", "r²SCAN+rVV10": 0.34, "RPBE": 0.31, "PBEsol": 0.34}, {"member": "6 atoms", "r²SCAN+rVV10": 0.44, "RPBE": 0.37, "PBEsol": 0.41}], "agreement": {"margin": 0.05, "all methods": {"on_each_member's_sign": {"agree": 5, "disagree": 0}, "on_each_pair's_order": {"agree": 5, "disagree": 0, "too_close_to_tell": 5}}, "RPBE against r²SCAN+rVV10": {"on_each_member's_sign": {"agree": 5, "disagree": 0}, "on_each_pair's_order": {"agree": 5, "disagree": 0, "too_close_to_tell": 5}, "mean_difference": -0.048, "mean_absolute_difference_as_percent_of_the_mean_size": 11.8, "mean_absolute_difference_in_changes_between_members_as_percent_of_their_mean_size": 25.0}, "PBEsol against r²SCAN+rVV10": {"on_each_member's_sign": {"agree": 5, "disagree": 0}, "on_each_pair's_order": {"agree": 6, "disagree": 0, "too_close_to_tell": 4}, "mean_difference": -0.01, "mean_absolute_difference_as_percent_of_the_mean_size": 3.4, "mean_absolute_difference_in_changes_between_members_as_percent_of_their_mean_size": 20.8}}}, {"quantity": "energy per atom over the bulk metal, in eV", "methods_and_checks": ["Slab DFT in our DFT code, on the lowest flat and heaped clusters that a search with learned potentials and DFT found. Each semilocal method relaxed those, and any hybrid's or VASP's values are single points. A positive binding is a gain. One that breaks or much stretches a bond of the slab counts as reacted, and is used only where no other was found, or where most clusters react. A cluster is heaped if an atom sits on top of others, or stands over 1.2 Å above one and clearly further from the slab, so an upright one counts. Any other is called flat, and can be tilted, puckered or even three-dimensional. Either may be a saddle. This method missed our own marks against measurements. In r²SCAN+rVV10, dimers' binding on metals had a median error of 47% (0.09 eV; always guessing the measured median gives 34%), too strong in 6 of 14, with the right sign in 10 of 11 changes over 0.1 eV. Lone atoms' binding, nearly all on metals, had a median error of 26% (0.53 eV; always guessing the measured median gives 15%), too strong in 21 of 26, with the right sign in 48 of 62 changes over 0.1 eV. Whether the flat cluster of six is the lower gave the observed wetting in 50 of 59 pairs, and wrongly said 'wets' in 9 and 'does not wet' in 0, while guessing that metals alone are wetted gets 50. No nitride, silica or passivated face was among these. The search can miss a form's lowest cluster, and the slab, its mesh or a sheet's cell can be too small. A search of twice the effort from another seed, on 25 random pairs whose surface mostly stays intact, ended over 0.1 eV lower for 8 of 129 structures and as much higher for 1 (by at most 1.2 eV, or 11% of that one's binding against free atoms). It found 6 forms that the first hadn't, and missed 3. With a denser mesh (and a metal one layer thicker) or a wider sheet, the binding per atom of 12 clusters of four against free atoms moved by at most 0.09 eV (2%). Heaped less flat moved by at most 0.11 eV (10% of its mean size), but for one case whose new search missed the lowest heap, by 2.0 eV."], "members": [{"member": "2 atoms", "r²SCAN+rVV10": -0.65, "RPBE": -0.54, "PBEsol": -0.58}, {"member": "3 atoms", "r²SCAN+rVV10": -0.71, "RPBE": -0.6, "PBEsol": -0.65}, {"member": "4 atoms", "r²SCAN+rVV10": -0.79, "RPBE": -0.66, "PBEsol": -0.72}, {"member": "5 atoms", "r²SCAN+rVV10": -0.79, "RPBE": -0.67, "PBEsol": -0.72}, {"member": "6 atoms", "r²SCAN+rVV10": -0.81, "RPBE": -0.68, "PBEsol": -0.74}], "agreement": {"margin": 0.04, "all methods": {"on_each_member's_sign": {"agree": 5, "disagree": 0}, "on_each_pair's_order": {"agree": 7, "disagree": 0, "too_close_to_tell": 3}}, "RPBE against r²SCAN+rVV10": {"on_each_member's_sign": {"agree": 5, "disagree": 0}, "on_each_pair's_order": {"agree": 7, "disagree": 0, "too_close_to_tell": 3}, "mean_difference": 0.12, "mean_absolute_difference_as_percent_of_the_mean_size": 16.0, "mean_absolute_difference_in_changes_between_members_as_percent_of_their_mean_size": 15.0}, "PBEsol against r²SCAN+rVV10": {"on_each_member's_sign": {"agree": 5, "disagree": 0}, "on_each_pair's_order": {"agree": 7, "disagree": 0, "too_close_to_tell": 3}, "mean_difference": 0.068, "mean_absolute_difference_as_percent_of_the_mean_size": 9.1, "mean_absolute_difference_in_changes_between_members_as_percent_of_their_mean_size": 5.0}}}, {"quantity": "heaped less flat, for the whole cluster (positive if flat is lower), in eV", "methods_and_checks": ["Slab DFT in our DFT code, on the lowest flat and heaped clusters that a search with learned potentials and DFT found. Each semilocal method relaxed those, and any hybrid's or VASP's values are single points. A positive binding is a gain. One that breaks or much stretches a bond of the slab counts as reacted, and is used only where no other was found, or where most clusters react. A cluster is heaped if an atom sits on top of others, or stands over 1.2 Å above one and clearly further from the slab, so an upright one counts. Any other is called flat, and can be tilted, puckered or even three-dimensional. Either may be a saddle. This method missed our own marks against measurements. In r²SCAN+rVV10, dimers' binding on metals had a median error of 47% (0.09 eV; always guessing the measured median gives 34%), too strong in 6 of 14, with the right sign in 10 of 11 changes over 0.1 eV. Lone atoms' binding, nearly all on metals, had a median error of 26% (0.53 eV; always guessing the measured median gives 15%), too strong in 21 of 26, with the right sign in 48 of 62 changes over 0.1 eV. Whether the flat cluster of six is the lower gave the observed wetting in 50 of 59 pairs, and wrongly said 'wets' in 9 and 'does not wet' in 0, while guessing that metals alone are wetted gets 50. No nitride, silica or passivated face was among these. The search can miss a form's lowest cluster, and the slab, its mesh or a sheet's cell can be too small. A search of twice the effort from another seed, on 25 random pairs whose surface mostly stays intact, ended over 0.1 eV lower for 8 of 129 structures and as much higher for 1 (by at most 1.2 eV, or 11% of that one's binding against free atoms). It found 6 forms that the first hadn't, and missed 3. With a denser mesh (and a metal one layer thicker) or a wider sheet, the binding per atom of 12 clusters of four against free atoms moved by at most 0.09 eV (2%). Heaped less flat moved by at most 0.11 eV (10% of its mean size), but for one case whose new search missed the lowest heap, by 2.0 eV."], "members": [{"member": "3 atoms", "r²SCAN+rVV10": 2.07, "RPBE": 1.68}, {"member": "5 atoms", "r²SCAN+rVV10": 0.95, "RPBE": 0.75, "PBEsol": 0.95}, {"member": "6 atoms", "r²SCAN+rVV10": 1.15, "RPBE": 0.92, "PBEsol": 1.14}], "agreement": {"margin": 0.05, "all methods": {"on_each_member's_sign": {"agree": 3, "disagree": 0}, "on_each_pair's_order": {"agree": 3, "disagree": 0}}, "RPBE against r²SCAN+rVV10": {"on_each_member's_sign": {"agree": 3, "disagree": 0}, "on_each_pair's_order": {"agree": 3, "disagree": 0}, "mean_difference": -0.273, "mean_absolute_difference_as_percent_of_the_mean_size": 19.7, "mean_absolute_difference_in_changes_between_members_as_percent_of_their_mean_size": 17.0}, "PBEsol against r²SCAN+rVV10": {"on_each_member's_sign": {"agree": 2, "disagree": 0}, "on_each_pair's_order": {"agree": 1, "disagree": 0}, "mean_difference": -0.005, "mean_absolute_difference_as_percent_of_the_mean_size": 0.5, "mean_absolute_difference_in_changes_between_members_as_percent_of_their_mean_size": 5.0}}}]}